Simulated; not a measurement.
{"series": "Diffusion of Ag along the Σ5 (001) twist boundary of metals", "what_changes": "the host", "about": "These values are gathered from the members' own records, and the series may have further members that aren't given here. A pair of members is compared in the methods that have both. The methods disagree on it if two put it in opposite orders, each by more than any stated margin, and it's otherwise too close to tell if one is within that margin. Signs are counted likewise. A percentage is null where the mean size is within the margin. Agreement between methods doesn't show that they're right.", "quantities": [{"quantity": "activation energy in the easiest direction, in eV", "methods_and_checks": ["r²SCAN forms and saddles in the DFT code, from a learned potential's search, with the other methods as single points on those structures, scaled to their own lattices. They're at 0 K, with one defect in a small periodic cell. Each activation energy counts from the lowest state in its own cell, so a boundary that binds the mover can have a higher one than the crystal and still carry more. H, B, C, N and O were made to travel only as interstitials. This sort missed its lab check, of activation energies in metals. Differences between guests in one metal were off by 0.41 eV, or 148% of their measured size. Differences between metals' self-diffusion were off by 0.50 eV, or 54% of their measured size. Most guests' measurements are of the triple product, which includes segregation, and were compared with the route's top over the guest in the perfect crystal. The median of three of our higher-energy boundaries stood for a polycrystal. Each was taken in its easiest direction, though a real polycrystal needs the harder ones too."], "members": [{"member": "Cu (fcc)", "note": "For Ag in place of Cu, with one Cu vacancy, at the boundary: at its highest point along [310] the two sides have sheared by 0.4 Å, which one defect couldn't do to a wide boundary, so that barrier may depend on the cell's width.", "r²SCAN": 0.94, "PBEsol": 1.01, "RPBE": 0.79}, {"member": "Rh (fcc)", "r²SCAN": 2.12, "PBEsol": 2.23, "RPBE": 1.94}], "agreement": {"margin": 0.05, "all methods": {"on_each_member's_sign": {"agree": 2, "disagree": 0}, "on_each_pair's_order": {"agree": 1, "disagree": 0}}, "PBEsol against r²SCAN": {"on_each_member's_sign": {"agree": 2, "disagree": 0}, "on_each_pair's_order": {"agree": 1, "disagree": 0}, "mean_difference": 0.09, "mean_absolute_difference_as_percent_of_the_mean_size": 5.9, "mean_absolute_difference_in_changes_between_members_as_percent_of_their_mean_size": 3.4}, "RPBE against r²SCAN": {"on_each_member's_sign": {"agree": 2, "disagree": 0}, "on_each_pair's_order": {"agree": 1, "disagree": 0}, "mean_difference": -0.165, "mean_absolute_difference_as_percent_of_the_mean_size": 10.8, "mean_absolute_difference_in_changes_between_members_as_percent_of_their_mean_size": 2.5}}}, {"quantity": "segregation energy of the lowest state, in eV (negative where it's bound)", "methods_and_checks": ["r²SCAN forms and saddles in the DFT code, from a learned potential's search, with the other methods as single points on those structures, scaled to their own lattices. They're at 0 K, with one defect in a small periodic cell. Each activation energy counts from the lowest state in its own cell, so a boundary that binds the mover can have a higher one than the crystal and still carry more. H, B, C, N and O were made to travel only as interstitials. This sort missed its lab check, of activation energies in metals. Differences between guests in one metal were off by 0.41 eV, or 148% of their measured size. Differences between metals' self-diffusion were off by 0.50 eV, or 54% of their measured size. Most guests' measurements are of the triple product, which includes segregation, and were compared with the route's top over the guest in the perfect crystal. The median of three of our higher-energy boundaries stood for a polycrystal. Each was taken in its easiest direction, though a real polycrystal needs the harder ones too."], "members": [{"member": "Cu (fcc)", "note": "For Ag in place of Cu, with one Cu vacancy, at the boundary: at its highest point along [310] the two sides have sheared by 0.4 Å, which one defect couldn't do to a wide boundary, so that barrier may depend on the cell's width.", "r²SCAN": -0.52, "PBEsol": -0.51, "RPBE": -0.44}, {"member": "Rh (fcc)", "r²SCAN": -0.71, "PBEsol": -0.69, "RPBE": -0.67}], "agreement": {"margin": 0.05, "all methods": {"on_each_member's_sign": {"agree": 2, "disagree": 0}, "on_each_pair's_order": {"agree": 1, "disagree": 0}}, "PBEsol against r²SCAN": {"on_each_member's_sign": {"agree": 2, "disagree": 0}, "on_each_pair's_order": {"agree": 1, "disagree": 0}, "mean_difference": 0.015, "mean_absolute_difference_as_percent_of_the_mean_size": 2.4, "mean_absolute_difference_in_changes_between_members_as_percent_of_their_mean_size": 5.3}, "RPBE against r²SCAN": {"on_each_member's_sign": {"agree": 2, "disagree": 0}, "on_each_pair's_order": {"agree": 1, "disagree": 0}, "mean_difference": 0.06, "mean_absolute_difference_as_percent_of_the_mean_size": 9.8, "mean_absolute_difference_in_changes_between_members_as_percent_of_their_mean_size": 21.1}}}, {"quantity": "activation energy in the easiest direction less the perfect crystal's, in eV", "methods_and_checks": ["r²SCAN forms and saddles in the DFT code, from a learned potential's search, with the other methods as single points on those structures, scaled to their own lattices. They're at 0 K, with one defect in a small periodic cell. Each activation energy counts from the lowest state in its own cell, so a boundary that binds the mover can have a higher one than the crystal and still carry more. H, B, C, N and O were made to travel only as interstitials. This sort missed its lab check, of activation energies in metals. Differences between guests in one metal were off by 0.41 eV, or 148% of their measured size. Differences between metals' self-diffusion were off by 0.50 eV, or 54% of their measured size. Most guests' measurements are of the triple product, which includes segregation, and were compared with the route's top over the guest in the perfect crystal. The median of three of our higher-energy boundaries stood for a polycrystal. Each was taken in its easiest direction, though a real polycrystal needs the harder ones too."], "members": [{"member": "Cu (fcc)", "note": "For Ag in place of Cu, with one Cu vacancy, at the boundary: at its highest point along [310] the two sides have sheared by 0.4 Å, which one defect couldn't do to a wide boundary, so that barrier may depend on the cell's width.", "r²SCAN": -0.86, "PBEsol": -0.91, "RPBE": -0.76}, {"member": "Rh (fcc)", "r²SCAN": -1.34, "PBEsol": -1.59, "RPBE": -1.26}], "agreement": {"margin": 0.05, "all methods": {"on_each_member's_sign": {"agree": 2, "disagree": 0}, "on_each_pair's_order": {"agree": 1, "disagree": 0}}, "PBEsol against r²SCAN": {"on_each_member's_sign": {"agree": 2, "disagree": 0}, "on_each_pair's_order": {"agree": 1, "disagree": 0}, "mean_difference": -0.15, "mean_absolute_difference_as_percent_of_the_mean_size": 13.6, "mean_absolute_difference_in_changes_between_members_as_percent_of_their_mean_size": 41.7}, "RPBE against r²SCAN": {"on_each_member's_sign": {"agree": 2, "disagree": 0}, "on_each_pair's_order": {"agree": 1, "disagree": 0}, "mean_difference": 0.09, "mean_absolute_difference_as_percent_of_the_mean_size": 8.2, "mean_absolute_difference_in_changes_between_members_as_percent_of_their_mean_size": 4.2}}}, {"quantity": "activation energy of that mover's dilute flux in the easiest direction less the perfect crystal's, in eV (with the segregation energy counted)", "methods_and_checks": ["r²SCAN forms and saddles in the DFT code, from a learned potential's search, with the other methods as single points on those structures, scaled to their own lattices. They're at 0 K, with one defect in a small periodic cell. Each activation energy counts from the lowest state in its own cell, so a boundary that binds the mover can have a higher one than the crystal and still carry more. H, B, C, N and O were made to travel only as interstitials. This sort missed its lab check, of activation energies in metals. Differences between guests in one metal were off by 0.41 eV, or 148% of their measured size. Differences between metals' self-diffusion were off by 0.50 eV, or 54% of their measured size. Most guests' measurements are of the triple product, which includes segregation, and were compared with the route's top over the guest in the perfect crystal. The median of three of our higher-energy boundaries stood for a polycrystal. Each was taken in its easiest direction, though a real polycrystal needs the harder ones too."], "members": [{"member": "Cu (fcc)", "note": "For Ag in place of Cu, with one Cu vacancy, at the boundary: at its highest point along [310] the two sides have sheared by 0.4 Å, which one defect couldn't do to a wide boundary, so that barrier may depend on the cell's width.", "r²SCAN": -1.38, "PBEsol": -1.42, "RPBE": -1.2}, {"member": "Rh (fcc)", "r²SCAN": -2.05, "PBEsol": -2.28, "RPBE": -1.92}], "agreement": {"margin": 0.05, "all methods": {"on_each_member's_sign": {"agree": 2, "disagree": 0}, "on_each_pair's_order": {"agree": 1, "disagree": 0}}, "PBEsol against r²SCAN": {"on_each_member's_sign": {"agree": 2, "disagree": 0}, "on_each_pair's_order": {"agree": 1, "disagree": 0}, "mean_difference": -0.135, "mean_absolute_difference_as_percent_of_the_mean_size": 7.9, "mean_absolute_difference_in_changes_between_members_as_percent_of_their_mean_size": 28.4}, "RPBE against r²SCAN": {"on_each_member's_sign": {"agree": 2, "disagree": 0}, "on_each_pair's_order": {"agree": 1, "disagree": 0}, "mean_difference": 0.155, "mean_absolute_difference_as_percent_of_the_mean_size": 9.0, "mean_absolute_difference_in_changes_between_members_as_percent_of_their_mean_size": 7.5}}}]}